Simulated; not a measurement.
{"material": "Pm-3m LaAlO₃(110) on F-43m CdS(110)", "family": "junctions of semiconductors and insulators", "design": {"substrate": "CdS F-43m", "film": "LaAlO3 Pm-3m", "fit": 1}, "method": "One abrupt interface between two stoichiometric slabs in vacuum, at 0 K, with the film strained to the substrate. Indices are on the axes of each space group's standard setting. Each crystal was relaxed beforehand in r²SCAN+rVV10 in VASP. The learned potential PET-MAD ranked its faces and endings, and with D3 chose the arrangement, and but for magnetic metals and some other magnets set the film's thinning and inner displacements and each slab's far face, which DFT holds as they are. r²SCAN+rVV10 in our DFT code (PAW, 480 eV, dipole correction) relaxed up to 6 Å on each side of the interface, and the same atoms of each slab alone, for up to three pairs of endings. The values are those of the pair with the highest work of separation less the cost of its two cuts, which is the potential's less what the bare slabs gain in DFT. Band edges are those of the unstrained bulk crystals in HSE06, plus any spin–orbit shift from r²SCAN in VASP, lined up by the atoms' potentials in each slab's middle, and followed to the interface along any field there.", "check_against_measurements": {"summary": "The valence offsets were compared with published measurements on 103 pairs, whatever face was measured, and the conduction offsets on 40, many of them derived from measured gaps. They were 0.91 and 0.93 eV off (root mean square). Half of the valence offsets were within 0.38 eV, but 19 missed by over 1 eV, and the worst by 3.9 eV. Sorted afterwards, those with a face that is said to be made neutral by a partly filled plane, or with a warning of a field, did no better than predicting no change, and those with a gap of over 6 eV were about 1.2 eV off. The work and the dipole are unchecked. About a fifth of the library was added after this comparison: most of its magnets, ordered alloys and semimetals, every crystal of over 24 atoms, and those with Pr, Nd or a noble gas.", "properties": {"valence offset": {"bar": "missed, with a mean error in a change of 0.92 eV, against a bar of 0.35 and 1.76 for predicting no change", "least_change_taken_as_resolved": "0.95 eV"}, "conduction offset": {"bar": "missed, with a mean error in a change of 0.70 eV, against a bar of 0.35 and 1.42 for predicting no change", "least_change_taken_as_resolved": "0.95 eV"}}}, "known_limit": "Our DFT code often warns that a k-mesh, which is shifted off Γ, lacks the crystal's symmetry. For 107 bulk crystals with that warning, the HSE06 gaps were within 0.1 eV of VASP's. Its effect on the slabs is untested.", "warnings": ["Nothing tests how far the two crystals would react in time, or whether this interface could be grown. Other faces, endings or oxygen contents can give very different values."], "caution": "Some of these results are doubtful; see the notes after them.", "substrate": {"formula": "CdS", "space_group": "F-43m", "lattice_lengths_A": [5.862, 5.862, 5.862], "face": "(110)", "cells_in_the_ending": 1, "outer_planes_before_relaxing": "CdS, CdS at 2.1 Å", "on_the_relaxed_bare_face": "each element's outermost atom lies at a depth of 0.0 Å for S and 0.7 Å for Cd", "hse06_gap_eV": 2.11, "r2scan_rvv10_gap_without_spin_orbit_coupling_eV": 1.5, "spin_orbit_coupling_included": true, "bare_ionisation_energy_eV": 6.7, "bare_electron_affinity_eV": 4.59}, "film": {"formula": "LaAlO3", "space_group": "Pm-3m", "lattice_lengths_A": [3.775, 3.775, 3.775], "face": "(110)", "cells_in_the_ending": 1, "outer_planes_before_relaxing": "O, LaAlO at 1.3 Å, O₂ at 2.7 Å (the cut goes through a plane of O₂, and leaves it partly filled, with O)", "on_the_relaxed_bare_face": "each element's outermost atom lies at a depth of 0.0 Å for O, 1.0 Å for La and 1.1 Å for Al", "note": "The lattice lengths are the unstrained crystal's, and the bare levels the strained film's.", "hse06_gap_eV": 4.87, "r2scan_rvv10_gap_without_spin_orbit_coupling_eV": 4.0, "spin_orbit_coupling_included": true, "bare_ionisation_energy_eV": 7.86, "bare_electron_affinity_eV": 2.99}, "fit": "4 cells of LaAlO₃(110) on 3 of CdS(110), with [001] along [1-1-2], in 72.9 Å² and 206 atoms; the film is strained by −4.9% and −4.9% in the plane and +2.8% along its normal", "values": {"valence_offset_eV": -1.31, "conduction_offset_eV": 1.45, "work_of_separation_J_per_m2": 0.59, "shortest_distance_across_A": 2.21, "interface_dipole_eV": -0.14, "alignment": "straddling (type I), with the lower conduction edge in CdS and the higher valence edge in CdS"}, "standard_errors": {}, "definitions": {"valence_offset_eV": "The film's valence edge less the substrate's.", "conduction_offset_eV": "The film's conduction edge less the substrate's.", "work_of_separation_J_per_m2": "The energy to part the interface into two relaxed slabs, with the film still strained.", "shortest_distance_across_A": "The shortest distance between an atom of the substrate and one of the film.", "interface_dipole_eV": "How far joining raises the film's levels against the substrate's, from where a common vacuum level puts them."}, "search": ["the learned potential PET-MAD, with D3's dispersion, relaxed 32 placings, and has a work of separation of 0.66 J/m² for this one", "CdS ends, before relaxing and in one cell of its face, in CdS, CdS at 2.1 Å", "LaAlO₃ ends, before relaxing and in one cell of its face, in O, LaAlO at 1.3 Å, O₂ at 2.7 Å (the cut goes through a plane of O₂, and leaves it partly filled, with O)"], "other_endings": [], "bonding": "shortest distance across 2.21 Å (O–Cd, the film's atom first); contacts within 1.17 times their covalent radii and 0.7 Å of both atoms' shortest: O–Cd 4.1 per nm² at 2.21–2.41 Å, La–S 4.1 per nm² at 2.91–3.13 Å", "structure": {"cell_A": [[4.145, 5.862, 0.0], [-8.29, 5.862, 0.0], [0.0, 0.0, 56.0]], "symbols": "Cd S Cd S Cd S Cd S Cd S Cd S Cd S Cd S Cd S Cd S Cd S Cd S Cd S Cd S Cd S Cd S Cd S Cd S Cd S Cd S Cd S Cd S Cd S Cd S Cd S Cd S Cd S Cd S Cd S Cd S Cd S Cd S Cd S O La Al O O O La Al O O O La Al O O O La Al O O O La Al O O O La Al O O O La Al O O O La Al O O O La Al O O O La Al O O O La Al O O O La Al O O O La Al O O O La Al O O O La Al O O O La Al O O O La Al O O O La Al O O O La Al O O O La Al O O O La Al O O O La Al O O O La Al O O O La Al O O O La Al O O O La Al O O O La Al O O O La Al O O", "substrate_atoms": 66, "positions_from_the_learned_potential_A": [[-4.14, 6.3, 7.87], [-2.06, 7.45, 7.22], [-2.07, 8.83, 9.31], [-4.14, 10.28, 9.48], [-4.14, 5.91, 11.55], [-2.07, 7.37, 11.45], [-2.07, 8.79, 13.56], [-4.15, 10.26, 13.56], [-4.15, 5.86, 15.63], [-2.07, 7.33, 15.63], [-2.07, 8.79, 17.7], [-4.15, 10.26, 17.7], [-4.15, 5.86, 19.78], [-2.07, 7.33, 19.78], [-2.07, 8.79, 21.85], [-4.15, 10.26, 21.85], [-4.13, 5.79, 23.95], [-2.08, 7.28, 23.85], [-2.12, 8.72, 25.93], [-4.02, 10.44, 26.21], [-4.02, 6.09, 28.09], [-1.7, 6.69, 27.43], [0.01, 0.44, 7.87], [-6.21, 7.45, 7.22], [2.08, 2.96, 9.31], [0.01, 4.42, 9.48], [0.0, 0.05, 11.55], [-6.21, 7.37, 11.45], [2.07, 2.93, 13.56], [0.0, 4.4, 13.56], [0.0, 0.0, 15.63], [-6.22, 7.33, 15.63], [2.07, 2.93, 17.7], [0.0, 4.4, 17.7], [0.0, 0.0, 19.78], [-6.22, 7.33, 19.78], [2.07, 2.93, 21.85], [0.0, 4.4, 21.85], [-4.1, 11.68, 23.97], [-6.16, 7.29, 23.89], [-5.9, 8.78, 25.87], [0.13, 4.11, 25.85], [0.01, 0.87, 27.83], [-6.0, 7.62, 28.14], [0.01, 6.3, 7.87], [-2.06, 1.59, 7.22], [-2.07, 2.96, 9.31], [-4.14, 4.42, 9.48], [0.0, 5.91, 11.55], [-2.07, 1.51, 11.45], [-2.07, 2.93, 13.56], [-4.15, 4.4, 13.56], [0.0, 5.86, 15.63], [-2.07, 1.47, 15.63], [-2.07, 2.93, 17.7], [-4.15, 4.4, 17.7], [0.0, 5.86, 19.78], [-2.07, 1.47, 19.78], [-2.07, 2.93, 21.85], [-4.15, 4.4, 21.85], [0.0, 5.84, 23.97], [2.09, 7.26, 23.85], [-2.19, 3.05, 25.73], [-4.27, 4.41, 26.09], [0.69, 5.24, 27.97], [1.82, 7.5, 27.78], [-0.3, 1.64, 48.78], [3.56, 5.51, 47.75], [-1.48, 2.48, 47.66], [1.36, 7.07, 47.95], [-2.62, 3.29, 46.38], [-0.6, 1.86, 46.22], [1.52, 6.96, 44.89], [0.5, 1.08, 44.96], [3.6, 5.48, 44.94], [-0.53, 1.81, 43.54], [-2.61, 3.28, 43.58], [-0.55, 8.42, 42.2], [-1.59, 2.56, 42.2], [1.52, 6.95, 42.2], [-2.62, 3.29, 40.83], [-0.55, 1.82, 40.83], [1.52, 6.95, 39.46], [-3.66, 4.02, 39.46], [-0.55, 8.42, 39.46], [-0.55, 1.82, 38.08], [-2.62, 3.29, 38.09], [-0.55, 8.42, 36.71], [-1.59, 2.56, 36.71], [1.52, 6.95, 36.71], [-2.6, 3.3, 35.36], [-0.52, 1.82, 35.36], [1.48, 6.99, 34.0], [-3.67, 3.99, 33.96], [-0.52, 8.4, 34.12], [-0.61, 1.82, 32.64], [-2.55, 3.31, 32.64], [-0.48, 8.39, 29.4], [-1.57, 2.5, 31.27], [1.18, 7.21, 30.94], [-0.32, 1.6, 30.13], [-4.44, 4.57, 48.78], [-0.59, 8.44, 47.75], [-5.63, 5.41, 47.66], [-2.78, 10.0, 47.95], [-6.77, 6.22, 46.38], [-4.75, 4.79, 46.22], [-2.63, 9.89, 44.89], [-3.65, 4.01, 44.96], [-0.54, 8.41, 44.94], [-4.68, 4.74, 43.54], [-6.76, 6.21, 43.58], [3.59, 5.49, 42.2], [-5.73, 5.49, 42.2], [-2.62, 9.88, 42.2], [-6.77, 6.22, 40.83], [-4.7, 4.75, 40.83], [-2.62, 9.88, 39.46], [0.48, 1.09, 39.46], [3.6, 5.49, 39.46], [-4.7, 4.75, 38.08], [-6.77, 6.22, 38.09], [3.59, 5.49, 36.71], [-5.73, 5.49, 36.71], [-2.62, 9.88, 36.71], [-6.76, 6.22, 35.32], [-4.69, 4.76, 35.37], [-2.59, 9.87, 34.04], [0.49, 1.09, 33.93], [3.59, 5.49, 33.96], [-4.74, 4.77, 32.67], [-6.81, 6.18, 32.45], [3.56, 5.49, 31.26], [-5.61, 5.36, 31.23], [-2.79, 10.03, 30.77], [-4.42, 4.76, 29.92], [1.77, 4.57, 48.78], [1.49, 2.58, 47.75], [0.59, 5.41, 47.66], [-0.71, 4.13, 47.95], [-0.55, 6.22, 46.38], [1.47, 4.79, 46.22], [-0.56, 4.03, 44.89], [2.57, 4.01, 44.96], [1.53, 2.55, 44.94], [1.54, 4.74, 43.54], [-0.54, 6.21, 43.58], [-2.62, 5.49, 42.2], [0.48, 5.49, 42.2], [-0.55, 4.02, 42.2], [-0.55, 6.22, 40.83], [1.52, 4.75, 40.83], [-0.55, 4.02, 39.46], [-1.59, 6.95, 39.46], [-2.62, 5.49, 39.46], [1.52, 4.75, 38.08], [-0.55, 6.22, 38.09], [-2.62, 5.49, 36.71], [0.48, 5.49, 36.71], [-0.55, 4.02, 36.71], [-0.55, 6.19, 35.36], [1.54, 4.74, 35.34], [-0.56, 4.02, 34.04], [-1.57, 6.96, 33.99], [-2.64, 5.49, 34.01], [1.52, 4.79, 32.58], [-0.56, 6.14, 32.64], [-2.64, 5.51, 31.41], [0.5, 5.52, 31.27], [-0.75, 4.13, 30.93], [1.57, 4.76, 29.94], [-2.37, 7.51, 48.78], [-2.66, 5.51, 47.75], [-3.55, 8.34, 47.66], [-4.86, 7.07, 47.95], [-4.69, 9.15, 46.38], [-2.67, 7.72, 46.22], [-4.7, 6.96, 44.89], [-1.58, 6.94, 44.96], [-2.61, 5.48, 44.94], [-2.61, 7.67, 43.54], [-4.68, 9.14, 43.58], [1.52, 2.56, 42.2], [-3.66, 8.42, 42.2], [-4.69, 6.95, 42.2], [-4.7, 9.15, 40.83], [-2.62, 7.68, 40.83], [-4.7, 6.95, 39.46], [2.56, 4.02, 39.46], [1.52, 2.55, 39.46], [-2.62, 7.68, 38.08], [-4.7, 9.15, 38.09], [1.52, 2.56, 36.71], [-3.66, 8.42, 36.71], [-4.69, 6.95, 36.71], [-4.69, 9.14, 35.32], [-2.61, 7.66, 35.41], [-4.7, 6.96, 33.99], [2.57, 4.02, 33.94], [1.54, 2.55, 33.89], [-2.7, 7.74, 32.81], [-4.64, 9.22, 32.49], [1.53, 2.59, 31.03], [-3.41, 8.38, 31.32], [-4.77, 7.06, 31.12], [-2.27, 7.47, 30.27]], "relaxed_positions_A": [[-4.14, 6.3, 7.87], [-2.06, 7.45, 7.22], [-2.07, 8.83, 9.31], [-4.14, 10.28, 9.48], [-4.14, 5.91, 11.55], [-2.07, 7.37, 11.45], [-2.07, 8.79, 13.56], [-4.15, 10.26, 13.56], [-4.15, 5.86, 15.63], [-2.07, 7.33, 15.63], [-2.07, 8.79, 17.7], [-4.15, 10.26, 17.7], [-4.15, 5.86, 19.78], [-2.07, 7.33, 19.78], [-2.07, 8.79, 21.85], [-4.15, 10.26, 21.85], [-4.13, 5.8, 23.95], [-2.08, 7.29, 23.85], [-2.1, 8.73, 25.93], [-4.01, 10.45, 26.23], [-3.99, 6.13, 28.13], [-1.68, 6.68, 27.4], [0.01, 0.44, 7.87], [-6.21, 7.45, 7.22], [2.08, 2.96, 9.31], [0.01, 4.42, 9.48], [0.0, 0.05, 11.55], [-6.21, 7.37, 11.45], [2.07, 2.93, 13.56], [0.0, 4.4, 13.56], [0.0, 0.0, 15.63], [-6.22, 7.33, 15.63], [2.07, 2.93, 17.7], [0.0, 4.4, 17.7], [0.0, 0.0, 19.78], [-6.22, 7.33, 19.78], [2.07, 2.93, 21.85], [0.0, 4.4, 21.85], [-4.09, 11.68, 23.98], [-6.15, 7.3, 23.89], [-5.89, 8.78, 25.89], [0.14, 4.09, 25.85], [0.0, 0.95, 27.85], [-5.98, 7.65, 28.17], [0.01, 6.3, 7.87], [-2.06, 1.59, 7.22], [-2.07, 2.96, 9.31], [-4.14, 4.42, 9.48], [0.0, 5.91, 11.55], [-2.07, 1.51, 11.45], [-2.07, 2.93, 13.56], [-4.15, 4.4, 13.56], [0.0, 5.86, 15.63], [-2.07, 1.47, 15.63], [-2.07, 2.93, 17.7], [-4.15, 4.4, 17.7], [0.0, 5.86, 19.78], [-2.07, 1.47, 19.78], [-2.07, 2.93, 21.85], [-4.15, 4.4, 21.85], [0.0, 5.83, 23.98], [2.09, 7.26, 23.84], [-2.21, 3.06, 25.72], [-4.27, 4.44, 26.09], [0.68, 5.23, 27.99], [1.8, 7.5, 27.76], [-0.31, 1.64, 48.83], [3.55, 5.51, 47.79], [-1.49, 2.48, 47.71], [1.35, 7.06, 47.99], [-2.63, 3.28, 46.43], [-0.61, 1.85, 46.26], [1.5, 6.95, 44.94], [0.48, 1.08, 45.0], [3.59, 5.47, 44.98], [-0.54, 1.8, 43.59], [-2.62, 3.27, 43.63], [-0.56, 8.41, 42.25], [-1.6, 2.55, 42.25], [1.51, 6.95, 42.25], [-2.64, 3.28, 40.88], [-0.56, 1.82, 40.88], [1.51, 6.95, 39.51], [-3.67, 4.02, 39.5], [-0.56, 8.41, 39.5], [-0.56, 1.82, 38.13], [-2.63, 3.28, 38.13], [-0.56, 8.41, 36.76], [-1.6, 2.55, 36.76], [1.51, 6.95, 36.76], [-2.61, 3.29, 35.39], [-0.53, 1.82, 35.39], [1.46, 6.98, 34.02], [-3.68, 3.99, 33.99], [-0.54, 8.39, 34.15], [-0.63, 1.8, 32.66], [-2.56, 3.3, 32.66], [-0.53, 8.42, 29.44], [-1.59, 2.48, 31.28], [1.14, 7.22, 30.94], [-0.35, 1.6, 30.15], [-4.46, 4.57, 48.83], [-0.6, 8.44, 47.79], [-5.64, 5.41, 47.71], [-2.8, 9.99, 47.99], [-6.78, 6.21, 46.43], [-4.76, 4.78, 46.26], [-2.64, 9.88, 44.94], [-3.66, 4.01, 45.0], [-0.55, 8.41, 44.98], [-4.69, 4.74, 43.59], [-6.77, 6.21, 43.63], [3.58, 5.48, 42.25], [-5.74, 5.48, 42.25], [-2.63, 9.88, 42.25], [-6.78, 6.21, 40.88], [-4.71, 4.75, 40.88], [-2.63, 9.88, 39.51], [0.47, 1.08, 39.5], [3.58, 5.48, 39.5], [-4.71, 4.75, 38.13], [-6.78, 6.21, 38.13], [3.58, 5.48, 36.76], [-5.74, 5.48, 36.76], [-2.63, 9.88, 36.76], [-6.77, 6.22, 35.35], [-4.7, 4.75, 35.4], [-2.6, 9.86, 34.06], [0.47, 1.08, 33.96], [3.58, 5.48, 34.0], [-4.75, 4.76, 32.69], [-6.83, 6.16, 32.47], [3.56, 5.47, 31.25], [-5.62, 5.35, 31.26], [-2.77, 10.0, 30.77], [-4.42, 4.77, 29.93], [1.76, 4.57, 48.83], [1.48, 2.58, 47.79], [0.58, 5.41, 47.71], [-0.72, 4.13, 47.99], [-0.56, 6.21, 46.43], [1.46, 4.78, 46.26], [-0.57, 4.02, 44.94], [2.56, 4.01, 45.0], [1.52, 2.54, 44.98], [1.53, 4.74, 43.59], [-0.55, 6.21, 43.63], [-2.63, 5.48, 42.25], [0.47, 5.48, 42.25], [-0.56, 4.01, 42.25], [-0.56, 6.21, 40.88], [1.51, 4.75, 40.88], [-0.56, 4.02, 39.51], [-1.6, 6.95, 39.5], [-2.63, 5.48, 39.5], [1.51, 4.75, 38.13], [-0.56, 6.21, 38.13], [-2.63, 5.48, 36.76], [0.47, 5.48, 36.76], [-0.56, 4.01, 36.76], [-0.56, 6.18, 35.39], [1.52, 4.72, 35.38], [-0.57, 4.01, 34.06], [-1.58, 6.95, 34.02], [-2.66, 5.49, 34.03], [1.52, 4.8, 32.59], [-0.57, 6.13, 32.67], [-2.65, 5.49, 31.45], [0.49, 5.52, 31.29], [-0.77, 4.12, 30.96], [1.56, 4.76, 29.97], [-2.38, 7.5, 48.83], [-2.67, 5.51, 47.79], [-3.57, 8.34, 47.71], [-4.87, 7.06, 47.99], [-4.7, 9.14, 46.43], [-2.69, 7.72, 46.26], [-4.71, 6.95, 44.94], [-1.59, 6.94, 45.0], [-2.63, 5.47, 44.98], [-2.62, 7.67, 43.59], [-4.69, 9.14, 43.63], [1.51, 2.55, 42.25], [-3.67, 8.41, 42.25], [-4.71, 6.95, 42.25], [-4.71, 9.14, 40.88], [-2.63, 7.68, 40.88], [-4.71, 6.95, 39.51], [2.55, 4.02, 39.5], [1.51, 2.55, 39.5], [-2.64, 7.68, 38.13], [-4.71, 9.14, 38.13], [1.51, 2.55, 36.76], [-3.67, 8.41, 36.76], [-4.71, 6.95, 36.76], [-4.71, 9.13, 35.35], [-2.62, 7.66, 35.44], [-4.71, 6.95, 34.02], [2.56, 4.02, 33.96], [1.53, 2.54, 33.87], [-2.7, 7.72, 32.82], [-4.63, 9.22, 32.51], [1.51, 2.58, 31.1], [-3.42, 8.36, 31.33], [-4.8, 7.06, 31.16], [-2.32, 7.44, 30.26]], "largest_force_eV_per_A": 0.021}, "notes_on_the_results": {"warnings": ["In the slab of LaAlO₃, the elements' potentials have shifted from the bulk's by amounts that differ by 0.57 eV, and their mean places its edges.", "LaAlO₃'s bare levels, and so the dipole, are those of its partly filled plane, and may be far from a real surface's. So may the line-up, where the crystals hardly bond.", "The joined cell has rearranged, moving an atom of La in LaAlO₃ by 1.8 Å, and another search could end elsewhere.", "The crystals have begun to react or mix, and the values include that. These atoms have lost at least half of their shortest bonds to their own crystal, and are bonded to the other: 1 La of LaAlO₃ (from O to S)."]}, "run_times": ["structure search with the learned potential PET-MAD and D3 (206 atoms): 682 s on 16 vCPUs (AMD EPYC).", "r²SCAN+rVV10 potentials and edges of a bulk crystal in our DFT code, 2 runs (2 to 5 atoms): 4 to 13 s each on 16 vCPUs (AMD EPYC, Intel Xeon).", "HSE06 band edges of a bulk crystal in our DFT code, 2 runs (2 to 5 atoms): 5 to 7 s each on 16 vCPUs (AMD EPYC, Intel Xeon).", "r²SCAN+rVV10 relaxation of a slab in our DFT code, 3 runs (66 to 206 atoms): 29 to 886 s each on 16 vCPUs (AMD EPYC).", "r²SCAN+rVV10 single point of a slab in our DFT code, 3 runs (66 to 206 atoms): 47 to 438 s each on 16 vCPUs (AMD EPYC, Intel Xeon)."]}